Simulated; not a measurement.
{"series": "The ideal strength of fcc crystals in tension along [2 1 1]", "what_changes": "the crystal", "about": "These values are gathered from the members' own records, and the series may have further members that aren't given here. A pair of members is compared in the methods that have both. The methods disagree on it if two put it in opposite orders, each by more than any stated margin, and it's otherwise too close to tell if one is within that margin. Signs are counted likewise. A percentage is null where the mean size is within the margin. Agreement between methods doesn't show that they're right.", "quantities": [{"quantity": "the peak stress, in GPa", "methods_and_checks": ["The ideal strength is the first peak of the true stress against the engineering strain, along a path that keeps the cell's periodicity and the symmetry that the load leaves. It is an upper bound for a crystal with no defects, and real ones usually fail far below it. Each functional followed its own path in VASP 6.6.1 (a patched build). On the cases calculated so far, the main method missed its check against published measurements, most of them taken from abstracts or at second hand: the limit in tension should be at least the strength of the best whiskers, nanowires and sheets, and was 2.4 times that at the median of 31 axes. But it was over 10% below in 5, mostly fcc metals along [1 1 0], whose measurements are themselves doubtful. Over all, the order was right in 84% of the pairs whose measurements differ by over 30%."], "members": [{"member": "fcc Al", "note": "In r²SCAN the path becomes unstable at about 14.4% strain and 9.16 GPa, which is 97% of its highest stress, by a soft phonon at q = (0.5, 0.5, -0.5). Beyond that the crystal would leave this path. It may fail there, or turn into a less symmetric form that carries more, which wasn't followed.", "r2SCAN": 9.45, "PBEsol": 7.43, "RPBE": 6.53}, {"member": "fcc Ni", "note": "In PBEsol the path becomes unstable at about 9.8% strain and 20.6 GPa, which is 79% of its highest stress, by a long elastic wave that runs along about (1, 0, 0) in x, y and z and moves the atoms along (0, -0.5, -0.9). Beyond that the crystal would leave this path. It may fail there, or turn into a less symmetric form that carries more, which wasn't followed.", "PBEsol": 26.2, "r2SCAN": 27.2, "RPBE": 21.4}, {"member": "fcc Cu", "note": "In r²SCAN the path becomes unstable at about 8.1% strain and 10.5 GPa, which is 70% of its highest stress, by a long elastic wave that runs along about (1, 0, 0) in x, y and z and moves the atoms along (0, -0.6, -0.8). Beyond that the crystal would leave this path. It may fail there, or turn into a less symmetric form that carries more, which wasn't followed.", "r2SCAN": 15.0, "PBEsol": 15.4, "RPBE": 11.8}, {"member": "fcc Ru", "note": "In r²SCAN the path becomes unstable at about 5.0% strain and 22.0 GPa, which is 46% of its highest stress, by a soft phonon at q = (0, 1, 0). Beyond that the crystal would leave this path. It may fail there, or turn into a less symmetric form that carries more, which wasn't followed.", "r2SCAN": 47.6, "PBEsol": 49.1, "RPBE": 42.0}, {"member": "fcc Rh", "note": "In r²SCAN the path becomes unstable at about 7.9% strain and 24.1 GPa, which is 81% of its highest stress, by a soft phonon at q = (0, 0.5, -0.5). Beyond that the crystal would leave this path. It may fail there, or turn into a less symmetric form that carries more, which wasn't followed. At the highest stress, r²SCAN has a state with moments of up to 0.48 μB that is 3.5 meV an atom lower. On the same structure its stress is about 27.6 GPa, against 29.6 without spin.", "r2SCAN": 29.6, "PBEsol": 31.9, "RPBE": 25.9}, {"member": "fcc Ag", "note": "In r²SCAN the path becomes unstable at about 7.6% strain and 4.94 GPa, which is 73% of its highest stress, by a long elastic wave that runs along about (1, 0, 0) in x, y and z and moves the atoms along (0, -0.5, -0.8). Beyond that the crystal would leave this path. It may fail there, or turn into a less symmetric form that carries more, which wasn't followed.", "r2SCAN": 6.74, "PBEsol": 8.07, "RPBE": 5.4}, {"member": "fcc Ir", "note": "In r²SCAN the path becomes unstable at about 6.8% strain and 31.2 GPa, which is 74% of its highest stress, by a soft phonon at q = (0, 0.5, -0.5). Beyond that the crystal would leave this path. It may fail there, or turn into a less symmetric form that carries more, which wasn't followed.", "r2SCAN": 42.0, "PBEsol": 42.8, "RPBE": 36.7}], "agreement": {"margin": 0.2, "all methods": {"on_each_member's_sign": {"agree": 7, "disagree": 0}, "on_each_pair's_order": {"agree": 20, "disagree": 1}}, "PBEsol against r2SCAN": {"on_each_member's_sign": {"agree": 7, "disagree": 0}, "on_each_pair's_order": {"agree": 20, "disagree": 1}, "mean_difference": 0.473, "mean_absolute_difference_as_percent_of_the_mean_size": 5.3, "mean_absolute_difference_in_changes_between_members_as_percent_of_their_mean_size": 9.3}, "RPBE against r2SCAN": {"on_each_member's_sign": {"agree": 7, "disagree": 0}, "on_each_pair's_order": {"agree": 21, "disagree": 0}, "mean_difference": -3.98, "mean_absolute_difference_as_percent_of_the_mean_size": 15.7, "mean_absolute_difference_in_changes_between_members_as_percent_of_their_mean_size": 10.3}}}, {"quantity": "the strain at the peak, in per cent", "methods_and_checks": ["The ideal strength is the first peak of the true stress against the engineering strain, along a path that keeps the cell's periodicity and the symmetry that the load leaves. It is an upper bound for a crystal with no defects, and real ones usually fail far below it. Each functional followed its own path in VASP 6.6.1 (a patched build). On the cases calculated so far, the main method missed its check against published measurements, most of them taken from abstracts or at second hand: the limit in tension should be at least the strength of the best whiskers, nanowires and sheets, and was 2.4 times that at the median of 31 axes. But it was over 10% below in 5, mostly fcc metals along [1 1 0], whose measurements are themselves doubtful. Over all, the order was right in 84% of the pairs whose measurements differ by over 30%."], "members": [{"member": "fcc Al", "note": "In r²SCAN the path becomes unstable at about 14.4% strain and 9.16 GPa, which is 97% of its highest stress, by a soft phonon at q = (0.5, 0.5, -0.5). Beyond that the crystal would leave this path. It may fail there, or turn into a less symmetric form that carries more, which wasn't followed.", "r2SCAN": 17.5, "PBEsol": 17.5, "RPBE": 17.5}, {"member": "fcc Ni", "note": "In PBEsol the path becomes unstable at about 9.8% strain and 20.6 GPa, which is 79% of its highest stress, by a long elastic wave that runs along about (1, 0, 0) in x, y and z and moves the atoms along (0, -0.5, -0.9). Beyond that the crystal would leave this path. It may fail there, or turn into a less symmetric form that carries more, which wasn't followed.", "PBEsol": 20.0, "r2SCAN": 22.5, "RPBE": 20.0}, {"member": "fcc Cu", "note": "In r²SCAN the path becomes unstable at about 8.1% strain and 10.5 GPa, which is 70% of its highest stress, by a long elastic wave that runs along about (1, 0, 0) in x, y and z and moves the atoms along (0, -0.6, -0.8). Beyond that the crystal would leave this path. It may fail there, or turn into a less symmetric form that carries more, which wasn't followed.", "r2SCAN": 20.0, "PBEsol": 20.0, "RPBE": 20.0}, {"member": "fcc Ru", "note": "In r²SCAN the path becomes unstable at about 5.0% strain and 22.0 GPa, which is 46% of its highest stress, by a soft phonon at q = (0, 1, 0). Beyond that the crystal would leave this path. It may fail there, or turn into a less symmetric form that carries more, which wasn't followed.", "r2SCAN": 19.0, "PBEsol": 20.0, "RPBE": 20.0}, {"member": "fcc Rh", "note": "In r²SCAN the path becomes unstable at about 7.9% strain and 24.1 GPa, which is 81% of its highest stress, by a soft phonon at q = (0, 0.5, -0.5). Beyond that the crystal would leave this path. It may fail there, or turn into a less symmetric form that carries more, which wasn't followed. At the highest stress, r²SCAN has a state with moments of up to 0.48 μB that is 3.5 meV an atom lower. On the same structure its stress is about 27.6 GPa, against 29.6 without spin.", "r2SCAN": 15.0, "PBEsol": 15.0, "RPBE": 15.0}, {"member": "fcc Ag", "note": "In r²SCAN the path becomes unstable at about 7.6% strain and 4.94 GPa, which is 73% of its highest stress, by a long elastic wave that runs along about (1, 0, 0) in x, y and z and moves the atoms along (0, -0.5, -0.8). Beyond that the crystal would leave this path. It may fail there, or turn into a less symmetric form that carries more, which wasn't followed.", "r2SCAN": 17.5, "PBEsol": 17.5, "RPBE": 17.5}, {"member": "fcc Ir", "note": "In r²SCAN the path becomes unstable at about 6.8% strain and 31.2 GPa, which is 74% of its highest stress, by a soft phonon at q = (0, 0.5, -0.5). Beyond that the crystal would leave this path. It may fail there, or turn into a less symmetric form that carries more, which wasn't followed.", "r2SCAN": 12.5, "PBEsol": 12.5, "RPBE": 12.5}], "agreement": {"margin": 2.0, "all methods": {"on_each_member's_sign": {"agree": 7, "disagree": 0}, "on_each_pair's_order": {"agree": 15, "disagree": 0, "too_close_to_tell": 6}}, "PBEsol against r2SCAN": {"on_each_member's_sign": {"agree": 7, "disagree": 0}, "on_each_pair's_order": {"agree": 15, "disagree": 0, "too_close_to_tell": 6}, "mean_difference": -0.214, "mean_absolute_difference_as_percent_of_the_mean_size": 2.8, "mean_absolute_difference_in_changes_between_members_as_percent_of_their_mean_size": 25.3}, "RPBE against r2SCAN": {"on_each_member's_sign": {"agree": 7, "disagree": 0}, "on_each_pair's_order": {"agree": 15, "disagree": 0, "too_close_to_tell": 6}, "mean_difference": -0.214, "mean_absolute_difference_as_percent_of_the_mean_size": 2.8, "mean_absolute_difference_in_changes_between_members_as_percent_of_their_mean_size": 25.3}}}]}